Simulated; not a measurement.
{"series": "The size of W on a site of Ga in crystals with a gap, at the charge +2", "what_changes": "the host", "about": "These values are gathered from the members' own records, and the series may have further members that aren't given here. A pair of members is compared in the methods that have both. The methods disagree on it if two put it in opposite orders, each by more than any stated margin, and it's otherwise too close to tell if one is within that margin. Signs are counted likewise. A percentage is null where the mean size is within the margin. Agreement between methods doesn't show that they're right.", "quantities": [{"quantity": "the relaxation volume with the Fermi level tied to the conduction band's edge, in Å³", "methods_and_checks": ["Plane-wave PAW DFT, from supercells' stresses, with each method on its own lattice. Against measurements, and as a share of their mean size, HSE06 missed the volumes of 12 dopants in Si, Ge, GaAs and diamond by 20% on average, the pressure shifts of 16 levels in Si, Ge, GaAs and InP by 19%, and the traceless dipoles of 6 defects in Si and diamond by 26%, with every clear sign right. Most of those levels' shifts are largely the band's own. No other host was checked, and so no oxide or nitride."], "members": [{"member": "crystalline InGaZnO4 with Ga and Zn ordered", "HSE06": 18.9, "DD-r²SCAN": 18.4, "r²SCAN": 18.1}, {"member": "wurtzite GaN", "HSE06": 18.3, "DD-r²SCAN": 18.0, "r²SCAN": 18.0}, {"member": "β-Ga2O3", "HSE06": 19.8, "DD-r²SCAN": 19.4, "r²SCAN": 19.2}], "agreement": {"margin": 0.7, "all methods": {"on_each_member's_sign": {"agree": 3, "disagree": 0}, "on_each_pair's_order": {"agree": 2, "disagree": 0, "too_close_to_tell": 1}}, "DD-r²SCAN against HSE06": {"on_each_member's_sign": {"agree": 3, "disagree": 0}, "on_each_pair's_order": {"agree": 2, "disagree": 0, "too_close_to_tell": 1}, "mean_difference": -0.4, "mean_absolute_difference_as_percent_of_the_mean_size": 2.1, "mean_absolute_difference_in_changes_between_members_as_percent_of_their_mean_size": 13.3}, "r²SCAN against HSE06": {"on_each_member's_sign": {"agree": 3, "disagree": 0}, "on_each_pair's_order": {"agree": 2, "disagree": 0, "too_close_to_tell": 1}, "mean_difference": -0.567, "mean_absolute_difference_as_percent_of_the_mean_size": 3.0, "mean_absolute_difference_in_changes_between_members_as_percent_of_their_mean_size": 33.3}}}]}